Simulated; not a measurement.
{"series": "Paramagnetic pairs with Ga on a site of Zr in monoclinic ZrO₂, at the charge +2", "what_changes": "its partner (a small v is a vacancy)", "about": "These values are gathered from the members' own records, and the series may have further members that aren't given here. A pair of members is compared in the methods that have both. The methods disagree on it if two put it in opposite orders, each by more than any stated margin, and it's otherwise too close to tell if one is within that margin. Signs are counted likewise. A percentage is null where the mean size is within the margin. Agreement between methods doesn't show that they're right.", "quantities": [{"quantity": "the principal hyperfine coupling of ¹⁷O, for the shell and along the axis where it's largest in HSE06, in MHz", "methods_and_checks": ["These are calculated by DFT in VASP, in HSE06, a dielectric-dependent PBE0, r²SCAN and PBEsol, all at HSE06's static structure, with no spin–orbit coupling. Even in the hybrids, a small isotropic part can be off by tens of per cent or more for that reason, as each record's tests on radicals show. Each cell has one k-point. For the same spin density a coupling goes as 1/S. Against measured couplings, HSE06's median error in size was 7% for nuclei other than transition-metal guests' own, which passed our check, and 39% for those, which missed it: d³ and d⁵ ions were too small, and the d⁷ and d⁸ ions of Co, Ni and Cu too large."], "members": [{"member": "C_O, S = 1/2", "note": "on site 2 of O's 2 kinds (3 Zr at a mean 2.09 Å in the crystal); a small coupling of Zr is rough", "HSE06": -49.5, "DD-PBE0": -48.4, "r²SCAN": -57.5, "PBEsol": -41.6}, {"member": "v_O, S = 1/2", "note": "on site 2 of O's 2 kinds (3 Zr at a mean 2.09 Å in the crystal); a small coupling of Zr is rough", "HSE06": -308.0, "DD-PBE0": -297.0, "r²SCAN": -332.0, "PBEsol": -213.0}], "agreement": {"margin": 1.0, "all methods": {"on_each_member's_sign": {"agree": 2, "disagree": 0}, "on_each_pair's_order": {"agree": 1, "disagree": 0}}, "DD-PBE0 against HSE06": {"on_each_member's_sign": {"agree": 2, "disagree": 0}, "on_each_pair's_order": {"agree": 1, "disagree": 0}, "mean_difference": 6.05, "mean_absolute_difference_as_percent_of_the_mean_size": 3.4, "mean_absolute_difference_in_changes_between_members_as_percent_of_their_mean_size": 3.8}, "r²SCAN against HSE06": {"on_each_member's_sign": {"agree": 2, "disagree": 0}, "on_each_pair's_order": {"agree": 1, "disagree": 0}, "mean_difference": -16.0, "mean_absolute_difference_as_percent_of_the_mean_size": 9.0, "mean_absolute_difference_in_changes_between_members_as_percent_of_their_mean_size": 6.2}, "PBEsol against HSE06": {"on_each_member's_sign": {"agree": 2, "disagree": 0}, "on_each_pair's_order": {"agree": 1, "disagree": 0}, "mean_difference": 51.5, "mean_absolute_difference_as_percent_of_the_mean_size": 28.8, "mean_absolute_difference_in_changes_between_members_as_percent_of_their_mean_size": 33.7}}}, {"quantity": "the principal hyperfine coupling of ⁹¹Zr, for the shell and along the axis where it's largest in HSE06, in MHz", "methods_and_checks": ["These are calculated by DFT in VASP, in HSE06, a dielectric-dependent PBE0, r²SCAN and PBEsol, all at HSE06's static structure, with no spin–orbit coupling. Even in the hybrids, a small isotropic part can be off by tens of per cent or more for that reason, as each record's tests on radicals show. Each cell has one k-point. For the same spin density a coupling goes as 1/S. Against measured couplings, HSE06's median error in size was 7% for nuclei other than transition-metal guests' own, which passed our check, and 39% for those, which missed it: d³ and d⁵ ions were too small, and the d⁷ and d⁸ ions of Co, Ni and Cu too large."], "members": [{"member": "C_O, S = 1/2", "note": "on site 2 of O's 2 kinds (3 Zr at a mean 2.09 Å in the crystal); a small coupling of Zr is rough", "HSE06": -16.8, "DD-PBE0": -16.1, "r²SCAN": -17.8}, {"member": "v_O, S = 1/2", "note": "on site 2 of O's 2 kinds (3 Zr at a mean 2.09 Å in the crystal); a small coupling of Zr is rough", "HSE06": 14.8, "DD-PBE0": 13.8, "r²SCAN": 13.8, "PBEsol": 10.9}]}]}